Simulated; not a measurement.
{"subject": "Diffusion of the Al interstitial along the coincidence interface of NiAl(110) with two sheets of graphene", "series": ["Interstitials diffusing along the coincidence interface of NiAl(110) with two sheets of graphene, in which the moving element changes", "Diffusion of the Al interstitial along interfaces of NiAl (CsCl type), in which the liner or cap changes"], "method": "Plane-wave PAW r²SCAN+rVV10, at a cutoff of 480 eV, with no spin–orbit coupling, zero-point energy, tunnelling or entropy. The periodic cell has 188 sites and one defect, 8.6 Å from its images. Its size is fixed, as are the atoms at its second interface, 13.7 Å away through the NiAl and 7.0 Å on the other side. The sheets were kept from sliding as a whole. The perfect crystal's cell has 128 sites, and meshes that are about as dense. A learned potential proposed the defect's forms and the hops between them, some of several atoms at once, from 4.5 Å into the NiAl, where heights are negative, to 1.0 Å beyond the interface. An optimiser of ours then relaxed on r²SCAN+rVV10's forces the forms that might be lowest, and the forms and saddles of the lowest routes, aiming at 0.03 eV/Å, on 5 k-points and with a Gaussian smearing of 0.25 eV. Those runs had no spin. Hops in which atoms pass from site to site in a ring round the cell, or that take an antisite about half its width from the rest of the defect, were left out. Each relaxed hop was traced from end to end, in steps that move no atom by more than about 1 Å, so a short one may have no points but its ends and its top. No frequencies were calculated. Each energy is a single point on 29 k-points, with a search for lower electronic states, extrapolated from a smearing of 0.15 eV. There the program solves a few k-points and interpolates to the rest, and the search's trials take a coarser mesh. The other methods are such single points on r²SCAN+rVV10's deciding structures, on 29 k-points, scaled to their own volume of NiAl: rev-vdW-DF2 (390 eV, lengths × 1.0083) and RPBE+D4 (390 eV, lengths × 0.9979). Lengths, charges and moments are r²SCAN+rVV10's. A route is a chain of hops that carries the defect on without end, at least partly along the named direction, and its migration barrier is its highest point over that defect's lowest form. Forms with Al on the other element's site, beside an extra atom of that, were sought too, and a barrier counts from one if it's lowest. Hops to them weren't sought systematically, though any that turned up count, and that atom wasn't followed away. The clean interface has the crystal's composition, and a strongly bound defect may mean that a real one doesn't. Each migration barrier counts from the lowest state in its own cell, so where the interface binds the mover it can have a higher one than the crystal and still carry more.", "known_errors": "In random cases without a gap, a second search, twice as hard and on another potential, changed the easiest direction's value by 0.03 eV on average (2% of the mean value), and by over 0.1 eV in 4 of 32, and the other direction's by 0.02 eV on average (1% of the mean value), and by over 0.1 eV in 3 of 32. In tests, mostly of metals' grain boundaries, a new search in a cell of about twice the area changed the easiest direction's value by 0.15 eV on average (8% of the mean value), and by over 0.1 eV in 7 of 12, and the other direction's by 0.13 eV on average (6% of the mean value), and by over 0.1 eV in 3 of 11. One ordered boundary or interface at 0 K isn't a real one, which is more disordered and has many routes.", "lab_check": "This sort missed its lab check, of activation energies along wires' interfaces. Differences between liners or caps were off by 0.39 eV, or 128% of their measured size. Real liners and caps are often amorphous, and ours are crystals.", "clean_interface": {"method": "r²SCAN+rVV10", "surface_cells_of_wire_and_partner": [9, 20], "angle_between_their_shortest_lattice_vectors_deg": 30.0, "wire_strain_percent": 0, "partner_principal_strains_percent": [0.8, -1.2], "wire_thickness_A": 13.7, "partner_thickness_A": 7.0, "wire_atoms_in_a_full_layer": 18, "wire_atoms_added_at_the_interface": 0, "wires_outer_layers": [{"atoms": 18, "spacing_from_the_partners_first_layer_A": 3.64}], "pairs_across_the_interface": {"Al-C": {"shortest_A": 3.58}, "Ni-C": {"shortest_A": 3.73}}, "work_of_separation_J_m2": 0.39, "work_of_parting_one_layer_within_the_wire_J_m2": 4.08, "found_by": "learned potentials' searches over translations and the number of the wire's formula units, with the lowest forms relaxed in r²SCAN+rVV10. The orientation and termination were chosen, and the interface was kept sharp."}, "doubts": ["Some of these results are doubtful; see the notes after them."], "in_the_perfect_crystal": [{"defect": "the Al interstitial", "searched": {"PET-MAD": {"starts": 152, "forms": 9, "paths": 384}, "r²SCAN+rVV10": {"forms": 6, "paths": 3, "further_tops_looked_at": 35}}, "forms": [{"form": "A", "antisites": ["Al on Ni"], "atoms_between_sites": ["Ni", "Ni"], "Al_atom_farthest_off_a_site": {"neighbours_A": {"Ni": [2.25, 2.65, 2.68, 2.83, 2.86, 2.87], "Al": [2.56, 2.56, 2.57, 2.57, 2.66, 2.66, 2.79, 2.79]}, "next_atom_beyond_those_A": 3.76, "Voronoi_volume_A3": 12.3, "from_the_nearest_Al_site_A": 2.38, "Bader_charge_e": 0.86}, "host_atoms_well_off_their_sites": 3, "over_the_lowest_form_eV": {"r²SCAN+rVV10": 0.0}}, {"form": "B", "atoms_between_sites": ["Al", "Al"], "Al_atom_farthest_off_a_site": {"neighbours_A": {"Ni": [2.15, 2.15, 2.52, 2.52, 2.53, 2.53], "Al": [2.23, 2.43, 2.43]}, "next_atom_beyond_those_A": 2.86, "Voronoi_volume_A3": 10.5, "from_the_nearest_Al_site_A": 1.12}, "host_atoms_well_off_their_sites": 2, "over_the_lowest_form_eV": {"r²SCAN+rVV10": 0.23}}, {"form": "C", "antisites": ["Al on Ni"], "atoms_between_sites": ["Ni", "Ni"], "Al_atom_farthest_off_a_site": {"neighbours_A": {"Al": [2.55, 2.56, 2.62, 2.63, 2.63, 2.63, 2.69, 2.69], "Ni": [2.66, 2.67, 2.68, 2.94, 2.94, 2.95, 2.95]}, "next_atom_beyond_those_A": 4.05, "Voronoi_volume_A3": 12.9, "from_the_nearest_Al_site_A": 2.32}, "host_atoms_well_off_their_sites": 3, "over_the_lowest_form_eV": {"r²SCAN+rVV10": 0.35}}, {"form": "D", "atoms_between_sites": ["Al", "Al", "Ni"], "Al_atom_farthest_off_a_site": {"neighbours_A": {"Ni": [2.05, 2.33, 2.33], "Al": [2.28, 2.36]}, "next_atom_beyond_those_A": 2.62, "Voronoi_volume_A3": 10.9, "from_the_nearest_Al_site_A": 1.54}, "host_atoms_well_off_their_sites": 2, "over_the_lowest_form_eV": {"r²SCAN+rVV10": 0.38}}, {"form": "E", "antisites": ["Al on Ni"], "atoms_between_sites": ["Ni", "Ni"], "Al_atom_farthest_off_a_site": {"neighbours_A": {"Al": [2.6, 2.6, 2.6, 2.6, 2.6, 2.6, 2.6, 2.6], "Ni": [2.76, 2.76, 2.79, 2.8, 2.83, 2.83]}, "next_atom_beyond_those_A": 4.04, "Voronoi_volume_A3": 12.7, "from_the_nearest_Al_site_A": 2.44, "Bader_charge_e": 0.05}, "host_atoms_well_off_their_sites": 3, "over_the_lowest_form_eV": {"r²SCAN+rVV10": 0.42}}, {"form": "F", "antisites": ["Al on Ni"], "atoms_between_sites": ["Ni", "Ni"], "Al_atom_farthest_off_a_site": {"neighbours_A": {"Al": [2.59, 2.59, 2.59, 2.59, 2.6, 2.6, 2.6, 2.6], "Ni": [2.64, 2.64, 2.81, 2.81, 2.83, 2.83]}, "next_atom_beyond_those_A": 4.05, "Voronoi_volume_A3": 12.5, "from_the_nearest_Al_site_A": 2.47, "Bader_charge_e": 0.63}, "host_atoms_well_off_their_sites": 3, "over_the_lowest_form_eV": {"r²SCAN+rVV10": 0.46}}], "main_hops": [{"hop": 1, "between_forms": ["B", "B"], "atoms_that_move_A": [["Al", 1.71], ["Al", 0.98], ["Al", 0.98]], "Al_at_the_top": {"neighbours_A": {"Ni": [2.06, 2.3, 2.36, 2.57], "Al": [2.26, 2.37, 2.58, 2.68]}, "next_atom_beyond_those_A": 2.74, "Voronoi_volume_A3": 10.9}, "top_over_its_two_ends_eV": {"r²SCAN+rVV10": [0.15, 0.15]}, "top_over_the_lowest_form_eV": {"r²SCAN+rVV10": 0.38}}], "lowest_route_in_any_direction": {"hops_in_a_repeat": 2, "repeat_A": 5.71, "highest_hop": 1, "migration_barrier_eV": {"r²SCAN+rVV10": 0.38, "rev-vdW-DF2": 0.29, "RPBE+D4": 0.28}}}], "at_the_interface": [{"defect": "the Al interstitial", "searched": {"PET-MAD": {"starts": 334, "forms": 43, "paths": 618}, "r²SCAN+rVV10": {"forms": 8, "paths": 6, "further_tops_looked_at": 13}}, "forms": [{"form": "A", "atoms_between_sites": ["Al"], "Al_atom_farthest_off_a_site": {"height_A": -0.16, "neighbours_A": {"C": [2.24, 2.28], "Ni": [2.26, 2.28]}, "next_atom_beyond_those_A": 2.67, "Voronoi_volume_A3": 15.8, "from_the_nearest_Al_site_A": 2.55, "Bader_charge_e": 1.36}, "host_atoms_well_off_their_sites": 1, "over_the_lowest_form_eV": {"r²SCAN+rVV10": 0.0}}, {"form": "B", "atoms_between_sites": ["Al"], "Al_atom_farthest_off_a_site": {"height_A": -0.18, "neighbours_A": {"C": [2.16, 2.55, 2.58, 2.59], "Ni": [2.26, 2.28], "Al": [2.68, 2.69]}, "next_atom_beyond_those_A": 3.21, "Voronoi_volume_A3": 15.9, "from_the_nearest_Al_site_A": 2.55, "Bader_charge_e": 1.29}, "host_atoms_well_off_their_sites": 1, "over_the_lowest_form_eV": {"r²SCAN+rVV10": 0.02}}, {"form": "C", "atoms_between_sites": ["Al"], "Al_atom_farthest_off_a_site": {"height_A": -0.16, "neighbours_A": {"Ni": [2.26, 2.3], "C": [2.26, 2.28]}, "next_atom_beyond_those_A": 2.66, "Voronoi_volume_A3": 15.8, "from_the_nearest_Al_site_A": 2.56, "Bader_charge_e": 1.36}, "host_atoms_well_off_their_sites": 1, "over_the_lowest_form_eV": {"r²SCAN+rVV10": 0.02}}, {"form": "D", "atoms_between_sites": ["Al"], "Al_atom_farthest_off_a_site": {"height_A": -0.17, "neighbours_A": {"C": [2.23, 2.35], "Ni": [2.27, 2.29]}, "next_atom_beyond_those_A": 2.62, "Voronoi_volume_A3": 15.8, "from_the_nearest_Al_site_A": 2.53, "Bader_charge_e": 1.28}, "host_atoms_well_off_their_sites": 1, "over_the_lowest_form_eV": {"r²SCAN+rVV10": 0.05}}, {"form": "E", "atoms_between_sites": ["Al"], "Al_atom_farthest_off_a_site": {"height_A": -0.11, "neighbours_A": {"Ni": [2.28, 2.31], "C": [2.41, 2.44, 2.44, 2.57, 2.57, 2.66], "Al": [2.72, 2.72]}, "next_atom_beyond_those_A": 3.35, "Voronoi_volume_A3": 15.4, "from_the_nearest_Al_site_A": 2.59, "Bader_charge_e": 1.42}, "host_atoms_well_off_their_sites": 1, "over_the_lowest_form_eV": {"r²SCAN+rVV10": 0.08}}, {"form": "F", "atoms_between_sites": ["Al"], "Al_atom_farthest_off_a_site": {"height_A": -0.16, "neighbours_A": {"C": [2.21, 2.3, 2.77, 2.78, 2.91, 2.91], "Al": [2.45, 2.45], "Ni": [2.52, 2.52]}, "next_atom_beyond_those_A": 3.26, "Voronoi_volume_A3": 16.2, "from_the_nearest_Al_site_A": 2.12, "Bader_charge_e": 0.74}, "host_atoms_well_off_their_sites": 1, "over_the_lowest_form_eV": {"r²SCAN+rVV10": 0.83}}, {"form": "G", "atoms_between_sites": ["Al"], "Al_atom_farthest_off_a_site": {"height_A": -0.16, "neighbours_A": {"C": [2.18, 2.38, 2.68, 2.71], "Al": [2.45, 2.45], "Ni": [2.49, 2.56]}, "next_atom_beyond_those_A": 2.97, "Voronoi_volume_A3": 16.3, "from_the_nearest_Al_site_A": 2.12}, "host_atoms_well_off_their_sites": 1, "over_the_lowest_form_eV": {"r²SCAN+rVV10": 0.84}}], "main_hops": [{"hop": 1, "between_forms": ["A", "C"], "atoms_that_move_A": [["Al", 2.71]], "Al_at_the_top": {"height_A": 0.03, "neighbours_A": {"Ni": [2.15], "C": [2.28, 2.35, 2.38, 2.47, 2.54, 2.56], "Al": [2.77, 2.79]}, "next_atom_beyond_those_A": 3.2, "Voronoi_volume_A3": 16.5, "Bader_charge_e": 1.52}, "top_over_its_two_ends_eV": {"r²SCAN+rVV10": [0.71, 0.69]}, "top_over_the_lowest_form_eV": {"r²SCAN+rVV10": 0.71}}, {"hop": 2, "between_forms": ["A", "D"], "atoms_that_move_A": [["Al", 2.86]], "Al_at_the_top": {"height_A": -0.0, "neighbours_A": {"Ni": [2.12], "C": [2.19, 2.32, 2.35]}, "next_atom_beyond_those_A": 2.66, "Voronoi_volume_A3": 16.8, "Bader_charge_e": 1.57}, "top_over_its_two_ends_eV": {"r²SCAN+rVV10": [0.72, 0.67]}, "top_over_the_lowest_form_eV": {"r²SCAN+rVV10": 0.72}}, {"hop": 3, "between_forms": ["C", "D"], "atoms_that_move_A": [["Al", 2.99]], "Al_at_the_top": {"height_A": -0.04, "neighbours_A": {"Ni": [2.13], "C": [2.15, 2.3, 2.44]}, "next_atom_beyond_those_A": 2.76, "Voronoi_volume_A3": 16.9, "Bader_charge_e": 1.45}, "top_over_its_two_ends_eV": {"r²SCAN+rVV10": [0.7, 0.67]}, "top_over_the_lowest_form_eV": {"r²SCAN+rVV10": 0.72}}, {"hop": 4, "between_forms": ["E", "G"], "atoms_that_move_A": [["Al", 2.57]], "Al_at_the_top": {"height_A": -0.16, "neighbours_A": {"C": [2.18, 2.38, 2.68, 2.71], "Al": [2.45, 2.45], "Ni": [2.49, 2.56]}, "next_atom_beyond_those_A": 2.97, "Voronoi_volume_A3": 16.3}, "top": "Its higher end, as no barrier was found between the two.", "top_over_its_two_ends_eV": {"r²SCAN+rVV10": [0.76, 0.0]}, "top_over_the_lowest_form_eV": {"r²SCAN+rVV10": 0.84}}, {"hop": 5, "between_forms": ["G", "C"], "atoms_that_move_A": [["Al", 2.49]], "Al_at_the_top": {"height_A": -0.16, "neighbours_A": {"C": [2.18, 2.38, 2.68, 2.71], "Al": [2.45, 2.45], "Ni": [2.49, 2.56]}, "next_atom_beyond_those_A": 2.97, "Voronoi_volume_A3": 16.3}, "top": "Its higher end, as no barrier was found between the two.", "top_over_its_two_ends_eV": {"r²SCAN+rVV10": [0.0, 0.81]}, "top_over_the_lowest_form_eV": {"r²SCAN+rVV10": 0.84}}, {"hop": 6, "between_forms": ["F", "A"], "atoms_that_move_A": [["Al", 2.44]], "Al_at_the_top": {"height_A": -0.11, "neighbours_A": {"C": [2.22, 2.31, 2.59, 2.74], "Ni": [2.33], "Al": [2.49, 2.49]}, "next_atom_beyond_those_A": 2.94, "Voronoi_volume_A3": 16.4, "Bader_charge_e": 0.81}, "top_over_its_two_ends_eV": {"r²SCAN+rVV10": [0.02, 0.85]}, "top_over_the_lowest_form_eV": {"r²SCAN+rVV10": 0.85}}], "lowest_route_along_[001]": {"hops_in_a_repeat": 3, "repeat_A": {"[001]": 8.57, "[1-10]": 0.0}, "highest_hop": 3, "migration_barrier_eV": {"r²SCAN+rVV10": 0.72, "rev-vdW-DF2": 0.67}}, "lowest_route_along_[1-10]": {"hops_in_a_repeat": 8, "repeat_A": {"[001]": 0.0, "[1-10]": 12.12}, "highest_hop": 6, "migration_barrier_eV": {"r²SCAN+rVV10": 0.85, "rev-vdW-DF2": 0.76}}}], "result": {"in the perfect crystal": {"migration_barrier_eV": {"r²SCAN+rVV10": 0.38, "rev-vdW-DF2": 0.29, "RPBE+D4": 0.28}}, "along [001]": {"migration_barrier_eV": {"r²SCAN+rVV10": 0.72, "rev-vdW-DF2": 0.67}}, "along [1-10]": {"migration_barrier_eV": {"r²SCAN+rVV10": 0.85, "rev-vdW-DF2": 0.76}}, "segregation_energy_eV_negative_if_bound": {"r²SCAN+rVV10": -4.8, "rev-vdW-DF2": -4.32, "RPBE+D4": -4.67}, "easiest_top_over_the_lowest_state_in_the_perfect_crystal_eV": {"r²SCAN+rVV10": -4.08, "rev-vdW-DF2": -3.65}, "easiest_direction_less_the_perfect_crystal_eV": {"r²SCAN+rVV10": 0.34, "rev-vdW-DF2": 0.38}, "agreement": "The methods agree on the sign. In r²SCAN+rVV10 and rev-vdW-DF2 the migration barrier is higher along the interface. They span 0.04 eV, or 11% of the largest.", "with_the_segregation_energy_counted": {"about": "That difference plus the segregation energy is the change in the activation energy of the flux that this defect carries, while it's dilute and in equilibrium with the perfect crystal. A strongly bound one soon fills its sites, and then gains less. Another defect may carry more.", "easiest_direction_less_the_perfect_crystal_eV": {"r²SCAN+rVV10": -4.47, "rev-vdW-DF2": -3.94}, "agreement": "The methods agree on the sign. In r²SCAN+rVV10 and rev-vdW-DF2 that flux has a lower activation energy along the interface. They span 0.53 eV, or 12% of the largest."}, "log10_rates": {"about": "The common logarithm of (kT/h) exp(−E/kT), per second, with that migration barrier as E. The prefactor is assumed, and entropies and correlation are left out, so it may be off by a few powers of ten. It's for a defect that is already there.", "at_100_C": {"easiest direction": {"r²SCAN+rVV10": 3.2, "rev-vdW-DF2": 3.8, "spread": 0.6}, "perfect crystal": {"r²SCAN+rVV10": 7.8, "rev-vdW-DF2": 9.0, "RPBE+D4": 9.1, "spread": 1.3}}, "at_400_C": {"easiest direction": {"r²SCAN+rVV10": 7.8, "rev-vdW-DF2": 8.1, "spread": 0.3}, "perfect crystal": {"r²SCAN+rVV10": 10.3, "rev-vdW-DF2": 11.0, "RPBE+D4": 11.1, "spread": 0.8}}}}, "structures": {"of": "the Al interstitial, at the interface, relaxed in r²SCAN+rVV10", "cell_A": [[8.5725, 0.0, 0.0], [0.0, 12.1234, 0.0], [-4.1205, 0.0, 20.717]], "interface_at_z_A": 10.36, "symbols": "Ni Ni Ni Ni Ni Ni Ni Ni Ni C C C C C C C C C C C C C C C C C C C C C C C C C C C C C C C C C C C C C C C C Al Al Al Al Al Al Al Al Al Ni Ni Ni Ni Ni Ni Ni Ni Ni Ni Ni Ni Ni Ni Ni Ni Ni Ni Ni Ni Ni Ni Ni Ni Ni Ni Ni Ni Ni Ni Ni Ni Ni Ni Ni Ni Ni Ni Ni Ni Ni Ni Ni Ni Ni C C C C C C C C C C C C C C C C C C C C C C C C C C C C C C C C C C C C C C C C Al Al Al Al Al Al Al Al Al Al Al Al Al Al Al Al Al Al Al Al Al Al Al Al Al Al Al Al Al Al Al Al Al Al Al Al Al Al Al Al Al Al Al Al Al Al", "lowest_form_A": [[2.26, 12.11, 19.26], [2.27, 4.03, 19.25], [2.27, 8.07, 19.25], [-3.45, 12.11, 19.26], [-3.45, 4.03, 19.26], [-3.45, 8.07, 19.26], [-0.59, 12.11, 19.25], [-0.59, 4.03, 19.25], [-0.59, 8.07, 19.25], [-0.82, 1.2, 15.52], [-0.1, 2.41, 15.52], [-0.82, 3.62, 15.52], [-0.1, 4.84, 15.52], [-0.82, 6.05, 15.52], [-0.1, 7.26, 15.52], [-0.82, 8.47, 15.52], [-0.1, 9.69, 15.52], [-0.82, 10.9, 15.52], [-0.1, 12.11, 15.52], [1.33, 2.41, 15.52], [2.04, 3.62, 15.52], [1.33, 4.84, 15.52], [2.04, 6.05, 15.52], [1.33, 7.26, 15.52], [2.04, 8.47, 15.52], [1.33, 9.69, 15.52], [2.04, 10.9, 15.52], [1.33, 12.11, 15.52], [2.04, 1.2, 15.52], [3.47, 1.2, 15.52], [4.19, 2.41, 15.52], [3.47, 3.62, 15.52], [4.19, 4.84, 15.52], [3.47, 6.05, 15.52], [4.19, 7.26, 15.52], [3.47, 8.47, 15.52], [4.19, 9.69, 15.52], [3.47, 10.9, 15.52], [4.19, 12.11, 15.52], [-2.96, 2.41, 15.52], [-2.24, 3.62, 15.52], [-2.96, 4.84, 15.52], [-2.24, 6.05, 15.52], [-2.96, 7.26, 15.52], [-2.24, 8.47, 15.52], [-2.96, 9.68, 15.52], [-2.24, 10.9, 15.52], [-2.96, 12.11, 15.52], [-2.24, 1.2, 15.52], [3.7, 2.01, 19.08], [3.7, 6.05, 19.07], [3.7, 10.09, 19.08], [-2.02, 2.01, 19.08], [-2.02, 6.05, 19.07], [-2.02, 10.09, 19.08], [0.84, 2.01, 19.08], [0.84, 6.05, 19.08], [0.84, 10.09, 19.08], [6.39, 2.01, 0.47], [6.39, 6.05, 0.47], [6.39, 10.09, 0.46], [0.67, 2.01, 0.47], [0.67, 6.05, 0.47], [0.67, 10.09, 0.46], [3.53, 2.01, 0.47], [3.53, 6.05, 0.47], [3.53, 10.09, 0.46], [6.39, 4.03, 2.45], [6.39, 8.07, 2.46], [6.39, 12.11, 2.46], [0.67, 4.03, 2.46], [0.68, 8.07, 2.45], [0.68, 12.11, 2.45], [3.53, 4.03, 2.45], [3.53, 8.07, 2.46], [3.53, 12.11, 2.46], [6.39, 6.04, 4.5], [6.39, 10.09, 4.49], [6.39, 2.01, 4.5], [0.68, 6.04, 4.5], [0.68, 10.09, 4.48], [0.68, 2.01, 4.5], [3.53, 6.04, 4.5], [3.53, 10.09, 4.49], [3.53, 2.01, 4.5], [6.4, 8.08, 6.5], [6.4, 12.09, 6.5], [6.4, 4.03, 6.49], [0.68, 8.07, 6.5], [0.68, 12.11, 6.5], [0.68, 4.03, 6.49], [3.52, 8.08, 6.5], [3.52, 12.09, 6.5], [3.53, 4.03, 6.49], [6.43, 10.09, 8.44], [6.41, 2.03, 8.41], [6.41, 6.02, 8.41], [0.68, 10.09, 8.43], [0.68, 2.0, 8.43], [0.67, 6.05, 8.43], [3.52, 10.08, 8.46], [3.51, 2.03, 8.41], [3.52, 6.02, 8.42], [-0.88, 1.21, 12.23], [0.54, 1.21, 12.22], [-0.88, 3.63, 12.17], [0.54, 3.63, 12.17], [-0.88, 6.06, 12.2], [0.54, 6.06, 12.19], [-0.88, 8.48, 12.28], [0.54, 8.48, 12.27], [-0.88, 10.91, 12.3], [0.54, 10.91, 12.29], [1.26, 2.42, 12.19], [2.69, 2.42, 12.19], [1.26, 4.84, 12.17], [2.69, 4.84, 12.17], [1.26, 7.27, 12.23], [2.68, 7.26, 12.24], [1.26, 9.69, 12.3], [2.68, 9.69, 12.33], [1.26, 12.12, 12.26], [2.68, 12.12, 12.27], [3.4, 1.21, 12.23], [4.83, 1.21, 12.23], [3.4, 3.63, 12.17], [4.83, 3.63, 12.17], [3.4, 6.05, 12.2], [4.83, 6.05, 12.21], [3.4, 8.48, 12.3], [4.82, 8.47, 12.3], [3.39, 10.91, 12.32], [4.82, 10.92, 12.31], [5.55, 2.42, 12.2], [-1.6, 2.42, 12.19], [5.55, 4.84, 12.18], [-1.6, 4.84, 12.18], [5.55, 7.26, 12.25], [-1.6, 7.26, 12.24], [5.55, 9.69, 12.32], [-1.59, 9.69, 12.32], [5.55, 12.13, 12.28], [-1.6, 12.12, 12.27], [7.82, 4.03, 0.44], [7.82, 8.07, 0.44], [7.82, 12.11, 0.44], [2.1, 4.03, 0.44], [2.1, 8.07, 0.44], [2.1, 12.11, 0.44], [4.96, 4.03, 0.44], [4.96, 8.07, 0.44], [4.96, 12.11, 0.45], [7.82, 6.05, 2.47], [7.82, 10.09, 2.47], [7.82, 2.01, 2.47], [2.1, 6.05, 2.47], [2.1, 10.09, 2.47], [2.1, 2.01, 2.47], [4.96, 6.05, 2.48], [4.96, 10.09, 2.47], [4.96, 2.01, 2.48], [-0.75, 8.07, 4.48], [-0.75, 12.11, 4.48], [-0.75, 4.03, 4.48], [2.1, 8.07, 4.48], [2.1, 12.11, 4.48], [2.1, 4.03, 4.48], [4.96, 8.07, 4.49], [4.96, 12.11, 4.49], [4.96, 4.03, 4.48], [-0.73, 10.09, 6.49], [-0.75, 2.0, 6.51], [-0.75, 6.05, 6.5], [2.09, 10.09, 6.5], [2.1, 2.0, 6.5], [2.1, 6.05, 6.51], [4.96, 10.09, 6.5], [4.96, 2.01, 6.5], [4.96, 6.04, 6.5], [-0.75, 12.12, 8.61], [-0.74, 4.03, 8.61], [-0.75, 8.06, 8.61], [2.1, 12.12, 8.61], [2.09, 4.03, 8.6], [2.1, 8.06, 8.61], [4.97, 12.2, 8.52], [4.96, 4.03, 8.59], [4.96, 7.98, 8.52], [5.0, 10.1, 10.19]], "top_of_the_easiest_route_A": [[2.26, 12.11, 19.26], [2.27, 4.03, 19.25], [2.27, 8.07, 19.25], [-3.45, 12.11, 19.26], [-3.45, 4.03, 19.26], [-3.45, 8.07, 19.26], [-0.59, 12.11, 19.25], [-0.59, 4.03, 19.25], [-0.59, 8.07, 19.25], [-0.82, 1.2, 15.52], [-0.1, 2.41, 15.52], [-0.82, 3.62, 15.52], [-0.1, 4.84, 15.52], [-0.82, 6.05, 15.52], [-0.1, 7.26, 15.52], [-0.82, 8.47, 15.52], [-0.1, 9.69, 15.52], [-0.82, 10.9, 15.52], [-0.1, 12.11, 15.52], [1.33, 2.41, 15.52], [2.04, 3.62, 15.52], [1.33, 4.84, 15.52], [2.04, 6.05, 15.52], [1.33, 7.26, 15.52], [2.04, 8.47, 15.52], [1.33, 9.69, 15.52], [2.04, 10.9, 15.52], [1.33, 12.11, 15.52], [2.04, 1.2, 15.52], [3.47, 1.2, 15.52], [4.19, 2.41, 15.52], [3.47, 3.62, 15.52], [4.19, 4.84, 15.52], [3.47, 6.05, 15.52], [4.19, 7.26, 15.52], [3.47, 8.47, 15.52], [4.19, 9.69, 15.52], [3.47, 10.9, 15.52], [4.19, 12.11, 15.52], [-2.96, 2.41, 15.52], [-2.24, 3.62, 15.52], [-2.96, 4.84, 15.52], [-2.24, 6.05, 15.52], [-2.96, 7.26, 15.52], [-2.24, 8.47, 15.52], [-2.96, 9.68, 15.52], [-2.24, 10.9, 15.52], [-2.96, 12.11, 15.52], [-2.24, 1.2, 15.52], [3.7, 2.01, 19.08], [3.7, 6.05, 19.07], [3.7, 10.09, 19.08], [-2.02, 2.01, 19.08], [-2.02, 6.05, 19.07], [-2.02, 10.09, 19.08], [0.84, 2.01, 19.08], [0.84, 6.05, 19.08], [0.84, 10.09, 19.08], [6.39, 2.01, 0.46], [6.39, 6.05, 0.47], [6.39, 10.09, 0.47], [0.67, 2.01, 0.46], [0.67, 6.05, 0.47], [0.67, 10.09, 0.47], [3.53, 2.01, 0.46], [3.53, 6.05, 0.47], [3.53, 10.09, 0.47], [6.39, 4.03, 2.45], [6.39, 8.07, 2.46], [6.38, 12.11, 2.45], [0.67, 4.03, 2.45], [0.67, 8.07, 2.45], [0.67, 12.11, 2.45], [3.53, 4.03, 2.45], [3.53, 8.07, 2.46], [3.53, 12.11, 2.45], [6.39, 6.06, 4.5], [6.38, 10.09, 4.5], [6.36, 2.01, 4.47], [0.67, 6.05, 4.5], [0.67, 10.1, 4.5], [0.67, 2.01, 4.46], [3.53, 6.06, 4.5], [3.53, 10.09, 4.5], [3.55, 2.01, 4.47], [6.39, 8.08, 6.49], [6.38, 12.11, 6.49], [6.37, 4.03, 6.49], [0.67, 8.07, 6.5], [0.67, 12.12, 6.47], [0.67, 4.0, 6.49], [3.53, 8.07, 6.49], [3.54, 12.11, 6.49], [3.54, 4.03, 6.49], [6.38, 10.09, 8.43], [6.44, 2.01, 8.44], [6.36, 6.07, 8.42], [0.67, 10.08, 8.42], [0.67, 1.94, 8.28], [0.67, 6.07, 8.44], [3.53, 10.1, 8.43], [3.47, 2.01, 8.45], [3.55, 6.07, 8.43], [-0.9, 1.2, 12.34], [0.53, 1.19, 12.34], [-0.9, 3.63, 12.34], [0.53, 3.64, 12.34], [-0.89, 6.05, 12.22], [0.54, 6.06, 12.23], [-0.89, 8.48, 12.17], [0.54, 8.48, 12.17], [-0.89, 10.9, 12.22], [0.54, 10.9, 12.22], [1.26, 2.41, 12.38], [2.7, 2.41, 12.35], [1.26, 4.85, 12.29], [2.68, 4.84, 12.28], [1.25, 7.27, 12.18], [2.68, 7.26, 12.18], [1.25, 9.69, 12.18], [2.68, 9.69, 12.18], [1.26, 12.1, 12.27], [2.68, 12.11, 12.26], [3.4, 1.2, 12.31], [4.82, 1.2, 12.3], [3.4, 3.63, 12.31], [4.82, 3.63, 12.3], [3.4, 6.05, 12.22], [4.82, 6.05, 12.21], [3.4, 8.48, 12.17], [4.82, 8.48, 12.17], [3.4, 10.9, 12.21], [4.82, 10.9, 12.22], [5.54, 2.41, 12.32], [-1.62, 2.41, 12.35], [5.54, 4.84, 12.26], [-1.61, 4.84, 12.27], [5.54, 7.26, 12.18], [-1.61, 7.26, 12.18], [5.54, 9.69, 12.18], [-1.61, 9.69, 12.18], [5.54, 12.11, 12.26], [-1.61, 12.11, 12.27], [7.82, 4.03, 0.44], [7.82, 8.07, 0.44], [7.82, 12.11, 0.44], [2.1, 4.03, 0.44], [2.1, 8.07, 0.44], [2.1, 12.11, 0.44], [4.96, 4.03, 0.44], [4.96, 8.07, 0.45], [4.96, 12.11, 0.44], [7.82, 6.05, 2.48], [7.81, 10.09, 2.47], [7.81, 2.01, 2.46], [2.1, 6.05, 2.48], [2.1, 10.09, 2.47], [2.1, 2.01, 2.46], [4.96, 6.05, 2.47], [4.96, 10.09, 2.47], [4.96, 2.01, 2.45], [-0.75, 8.07, 4.48], [-0.76, 12.11, 4.47], [-0.76, 4.03, 4.47], [2.1, 8.07, 4.49], [2.11, 12.11, 4.47], [2.1, 4.03, 4.48], [4.96, 8.07, 4.48], [4.96, 12.11, 4.48], [4.96, 4.04, 4.47], [-0.76, 10.09, 6.51], [-0.8, 2.01, 6.44], [-0.76, 6.05, 6.51], [2.1, 10.09, 6.5], [2.14, 2.01, 6.44], [2.1, 6.05, 6.51], [4.96, 10.09, 6.51], [4.96, 2.01, 6.54], [4.96, 6.06, 6.5], [-0.76, 12.07, 8.56], [-0.78, 4.09, 8.54], [-0.77, 8.08, 8.6], [2.1, 12.07, 8.57], [2.12, 4.09, 8.54], [2.11, 8.08, 8.6], [4.96, 12.13, 8.6], [4.96, 4.02, 8.6], [4.96, 8.09, 8.61], [0.68, 2.55, 10.32]]}, "notes_on_the_results": {"doubts": ["For the Al interstitial, at the interface: in RPBE+D4, the point that the search took for its top along [001] lies under its lowest form or another point of that route, so no barrier is given, nor any value that this route might decide.", "For the Al interstitial, at the interface: in RPBE+D4, the program warns that its dispersion energy at its highest point along [001] may not compare with other structures'.", "For the Al interstitial, at the interface: in RPBE+D4, the point that the search took for its top along [1-10] lies under its lowest form or another point of that route, so no barrier is given, nor any value that this route might decide.", "For the Al interstitial, at the interface: in RPBE+D4, the program warns that its dispersion energy at its highest point along [1-10] may not compare with other structures'.", "For the Al interstitial, in the perfect crystal: its lowest form has an atom on another element's site, and might come apart."]}, "run_times": ["r²SCAN+rVV10 stresses of the perfect crystal, for its lattice, in the DFT code (2 atoms): 11 s on 16 vCPUs (AMD EPYC).", "search for forms and paths on the learned potential PET-MAD (189 atoms): 10,272 s on 16 vCPUs (AMD EPYC).", "r²SCAN+rVV10 relaxations of forms, paths and saddles in the DFT code, 36 runs (129 to 189 atoms): 100 to 3,128 s each on 8 vCPUs (AMD EPYC, Intel Xeon).", "search for forms and paths on the learned potential PET-MAD, 14 runs (129 to 189 atoms): 3 to 3,771 s each on 8 vCPUs (AMD EPYC, Intel Xeon).", "r²SCAN+rVV10 single point, with a search for lower electronic states, in the DFT code, 19 runs (129 to 189 atoms): 207 to 2,001 s each on 16 vCPUs (AMD EPYC, AMD EPYC 9755, Intel Xeon).", "rev-vdW-DF2 stresses of the perfect crystal, for its lattice, in the DFT code (2 atoms): 11 s on 16 vCPUs (AMD EPYC).", "rev-vdW-DF2 single point, with a search for lower electronic states, in the DFT code, 8 runs (129 to 189 atoms): 86 to 712 s each on 16 vCPUs (AMD EPYC, Intel Xeon).", "RPBE+D4 stresses of the perfect crystal, for its lattice, in the DFT code (2 atoms): 8 s on 16 vCPUs (AMD EPYC).", "RPBE+D4 single point, with a search for lower electronic states, in the DFT code, 8 runs (129 to 189 atoms): 67 to 348 s each on 16 vCPUs (AMD EPYC, Intel Xeon).", "r²SCAN+rVV10 single point, with a search for lower electronic states, in the DFT code (188 atoms): 42 s on one H100.", "rev-vdW-DF2 single point, with a search for lower electronic states, in the DFT code, 2 runs (128 to 188 atoms): 24 to 26 s each on one H100.", "RPBE+D4 single point, with a search for lower electronic states, in the DFT code, 2 runs (128 to 188 atoms): 20 to 32 s each on one H100.", "r²SCAN+rVV10 single point, with a search for lower electronic states, in the DFT code (128 atoms): 40 s on one H200."]}